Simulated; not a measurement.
{"formula": "Ca2Zr7O16", "space_group": "R-3", "property": "orbital make-up of the electronic states", "method": {"name": "r²SCAN, with Löwdin's projections of the states", "program": "our DFT code", "known_error": "In our tests on 61 crystals, our DFT code and VASP agreed within 0.05 eV on a centre and 1 point on a share nine times in ten, but another choice of orbitals often changes a share by 10 to 60% of itself, and typically moves a centre by 0.1 eV, or by 0.3 for an early metal's d and 0.7 for a metal's p."}, "notes": ["Our DFT code projects the states on free atoms' orbitals, made orthogonal by Löwdin's method, and our own script averages over energy, so counts and shares are approximate.", "A shell's centre is the mean energy of the middle 80% of its filled states, over all its element's atoms, and its marks are the means around their 10% and 90% points. Its count includes its share of the bonds, so a formally empty shell has one too.", "What a shell has below the lowest energy that is counted, as in the 2s bands of N, O and F, is left out, so its count can be short.", "Energies are from the valence-band top, and states are counted down to −12 eV. A shell may have gaps between its marks, so its centre is a mean and needn't be a level. Weight in a distant band can pull a mark far out, and the centre too.", "The shares of the highest filled and the lowest empty state are means over any states that are degenerate with them. Those within 0.3 eV can differ, since a flatter band nearby can outweigh that state.", "The rest of the states lies in shells that aren't named, such as most elements' outer s, or in no orbital, as between the atoms. Most metals' empty p shells aren't projected on, so their neighbours' counts and shares take in part of that weight.", "The empty d shell of Ca is projected on for the shares, and not for the counts.", "The d shell of Ca is wide enough to take in part of the neighbours' states, so its weight in the filled states can be too high.", "The remaining notes are on the crystal's structure and ground state.", "The gap in r²SCAN is typically 20 to 30% too narrow, by our tests."], "values": {"filled_shells": {"Zr 4d": {"electrons_per_atom": 1.7, "centre_eV": -3.21, "lower_mark_eV": -4.5, "upper_mark_eV": -1.3}, "O 2p": {"electrons_per_atom": 5.0, "centre_eV": -2.14, "lower_mark_eV": -4.1, "upper_mark_eV": -0.6}}, "shares_within_0.3_eV_of_the_valence_band_top_percent": {"O 2p": 95, "Zr 4d": 2, "Ca 3d": 1, "the rest": 2}, "shares_within_0.3_eV_of_the_conduction_band_bottom_percent": {"Zr 4d": 75, "O 2p": 14, "Ca 3d": 4, "the rest": 7}, "shares_of_the_highest_filled_state_percent": {"O 2p": 97, "Zr 4d": 1, "the rest": 2}, "shares_of_the_lowest_empty_state_percent": {"Zr 4d": 76, "O 2p": 15, "Ca 3d": 4, "the rest": 6}}, "structure": {"cell": {"a": 6.368, "c": 26.512}, "sites": [["Ca", "6c", 0, 0, 0.3332], ["Zr", "3a", 0, 0, 0], ["Zr", "18f", 0.001, 0.3734, 0.8862], ["O", "6c", 0, 0, 0.2387], ["O", "6c", 0, 0, 0.425], ["O", "18f", 0.0084, 0.2901, 0.9599], ["O", "18f", 0.0141, 0.2906, 0.1361]], "relaxed_in": "r²SCAN", "starting_structure": "a guess, made by putting other elements into another crystal's structure, and relaxing or resizing it with learned potentials"}, "ground_state": {"method": "r²SCAN", "program": "our DFT code", "energy_above_hull_meV_per_atom": 0, "magnetic_order": "none"}, "run_times": {"this_property": ["Our DFT code, r²SCAN single point with density of states, 2 runs (25 atoms, 5×5×5 k-mesh, 11×11×11 k-mesh for the density of states): 44 to 84 s each on 16 vCPUs (AMD EPYC).", "Of these, the runs added for the analysis of the shells used 22 vCPU-minutes.", "Of these, the runs added for the analysis of the band edges used 12 vCPU-minutes."]}}